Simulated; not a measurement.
{"property": "how strain changes a point defect's energies", "host": "4H-SiC", "formula": "SiC", "defect": "Ga on a site of Si", "symbol": "Ga_Si", "method": "Plane-wave PAW DFT, in a supercell of 400 sites with one k-point at Γ, Gaussian smearing of 0.01 eV and no symmetry, at 0 K and without vibrations, dispersion or spin–orbit coupling. Each charge starts from its own lowest site, structure and spin, which a search of many sites, rebonded shapes and random moves had found in r²SCAN and HSE06, without strain and with an older build. HSE06 relaxed the atoms to 0.005 eV/Å without strain, and to 0.01 at each strain of the series. DD-r²SCAN and r²SCAN each moved the atoms again, without strain. Each method has its own lattice and elastic constants, and its cutoff's middle is 390 eV in HSE06, 450 eV in DD-r²SCAN and 450 eV in r²SCAN. DD-r²SCAN is a dielectric-dependent global hybrid on r²SCAN, whose 15.1% of exact exchange is the inverse of r²SCAN's optical permittivity. G₀W₀ gives only the slope of the host's gap, on r²SCAN's orbitals and lattice and among 6×6×2 k-points. Each relaxed cell was searched for lower electronic states, with an open shell's net spin held. A strained one starts from the unstrained structure and magnetic order, so another form may come lower under strain. Dipoles come from the stress less the perfect supercell's, averaged over the defect's own symmetry. Charged formation energies have Kumagai and Oba's correction, with r²SCAN's static permittivity and its slope in the strain. Their dipoles take the band edge's own slope, in place of the program's estimated offset.", "known_error": "Against measurements, and as a share of their mean size, HSE06 missed the volumes of 12 dopants in Si, Ge, GaAs and diamond by 20% on average, the pressure shifts of 16 levels in Si, Ge, GaAs and InP by 19%, and the traceless dipoles of 6 defects in Si and diamond by 26%, with every clear sign right. Most of those levels' shifts are largely the band's own. No other host was checked, and so no oxide or nitride.", "definitions": "Strain and stress are positive in tension. The conventional cell's a lies along x and its b in the plane of x and y, and tensors are listed as xx, yy, zz, yz, xz and xy. The elastic dipole is minus the formation energy's slope in the strain, with the atoms' chemical potentials fixed. The relaxation volume is that energy's slope in the pressure, where 1 Å³ is 6.24 meV/GPa. It's the crystal's change of volume at a fixed number of sites. An atom's listed neighbours are only its nearest, and may leave out bonds that are over about a tenth longer. A charged defect's values depend on where its electrons go, and have the Fermi level tied to the valence band's top unless they name the conduction band. Where a strain splits either edge, dipoles and slopes take its mean, while the series takes the highest valence state and the lowest conduction one. Under biaxial strain the crystal is a film on the named plane with a free face, and under uniaxial stress a bar along the named direction with free sides, both by linear elasticity. Slopes are for the printed orientation under each equivalent plane or direction. The series takes at each sign the one that lowers the energy most, as if the defect could turn. Each charge is oriented and turned by itself, so the difference of two charges' printed slopes needn't be a level's. The values hold only for the printed form and its copies under the host's symmetry. Any form on an unlike site or along an unlike bond (basal instead of along c, or the reverse) wasn't strained, though it can lie close in energy and have slopes of the other sign.", "notes": [], "host_crystal": {"space_group": "P6_3mc", "a_b_c_Å": {"HSE06": [3.073, 3.073, 10.056], "DD-r²SCAN": [3.069, 3.069, 10.048], "r²SCAN": [3.078, 3.078, 10.077]}, "volume_per_atom_Å3": {"HSE06": 10.28, "DD-r²SCAN": 10.25, "r²SCAN": 10.33}, "bulk_modulus_GPa": {"HSE06": 233, "DD-r²SCAN": 235, "r²SCAN": 227}, "elastic_constants_in_HSE06_GPa": {"C11": 528, "C12": 115, "C13": 58, "C33": 577, "C44": 171, "C66": 207}, "band_gap_eV": {"HSE06": 3.15, "DD-r²SCAN": 3.51, "r²SCAN": 2.61}, "gap_under_pressure_meV_per_GPa": {"HSE06": 2.4, "DD-r²SCAN": 3.0, "r²SCAN": 2.2, "G₀W₀": 4.4}, "dipole_to_add_per_unit_charge_for_the_conduction_band_in_HSE06_eV": [-2.6, -2.6, 6.7, 0.0, 0.0, 0.0]}, "states": [{"charge": 0, "net_spin_μB": 1, "structure_in_HSE06": {"point_group_within_0.04_Å": "m", "in_words": "One Ga has 4 C at 1.98 to 2.08 Å, and lies on a site of Si, which in the perfect crystal has 4 neighbours at a mean 1.89 Å. The largest moments, in μB, are 0.22 on C.", "nearest_atoms_Å": ["Ga 0.00 0.00 0.00", "C 1.63 -0.88 -0.70", "C -1.63 -0.88 -0.70", "C 0.00 0.05 1.98", "C 0.00 1.96 -0.71"]}, "Bader_charges_and_volumes_in_HSE06": "Ga +1.32 e and 9.9 Å³; the perfect host's C -2.87 e and 16.3 Å³; the perfect host's Si +2.87 e and 4.3 Å³", "elastic_dipole_eV": {"HSE06": [8.7, 1.5, 8.9, 0.9, 0.0, 0.0], "DD-r²SCAN": [8.7, 1.3, 8.8, 0.9, 0.0, 0.0], "r²SCAN": [8.7, 0.4, 8.7, 0.4, 0.0, 0.0]}, "relaxation_volume_Å3": {"HSE06": 4.4, "DD-r²SCAN": 4.3, "r²SCAN": 4.2}, "slopes_of_the_formation_energy": {"meV_per_%_of_biaxial_strain": {"(0 0 1)": {"HSE06": -84, "DD-r²SCAN": -83, "r²SCAN": -75}}, "meV_per_%_of_strain_under_uniaxial_stress": {"[1 0 0]": {"HSE06": -77, "DD-r²SCAN": -78, "r²SCAN": -80}, "[1 1 0], [0 1 0]": {"HSE06": -11, "DD-r²SCAN": -11, "r²SCAN": -5}}}}, {"charge": -1, "net_spin_μB": 0, "structure_in_HSE06": {"point_group_within_0.1_Å": "3m", "in_words": "One Ga has 4 C at 2.00 Å, and lies on a site of Si, which in the perfect crystal has 4 neighbours at a mean 1.89 Å.", "nearest_atoms_Å": ["Ga 0.00 0.00 0.00", "C 1.63 -0.94 -0.67", "C 0.00 1.88 -0.67", "C -1.63 -0.94 -0.67", "C 0.00 0.00 2.00"]}, "Bader_charges_and_volumes_in_HSE06": "Ga +1.34 e and 9.7 Å³", "elastic_dipole_eV": {"HSE06": [5.3, 5.3, 9.2, 0.0, 0.0, 0.0], "DD-r²SCAN": [5.2, 5.2, 9.2, 0.0, 0.0, 0.0], "r²SCAN": [4.8, 4.8, 8.9, 0.0, 0.0, 0.0]}, "relaxation_volume_Å3": {"HSE06": 4.6, "DD-r²SCAN": 4.5, "r²SCAN": 4.4}, "relaxation_volume_with_the_Fermi_level_at_the_conduction_band_Å3": {"HSE06": 4.2, "DD-r²SCAN": 4.0, "r²SCAN": 4.0}, "slopes_of_the_formation_energy": {"meV_per_%_of_biaxial_strain": {"(0 0 1)": {"HSE06": -88, "DD-r²SCAN": -87, "r²SCAN": -80}}, "meV_per_%_of_strain_under_uniaxial_stress": {"[1 0 0], [1 1 0], [0 1 0]": {"HSE06": -35, "DD-r²SCAN": -35, "r²SCAN": -32}}}}], "levels": [{"transition": "(0/-1)", "above_the_valence_band_eV": {"HSE06": 0.31, "DD-r²SCAN": 0.45, "r²SCAN": 0.21}, "growth_of_its_distance_from_the_valence_band_meV_per_GPa": {"HSE06": 1, "DD-r²SCAN": 1, "r²SCAN": 1}, "growth_of_its_distance_from_the_conduction_band_meV_per_GPa": {"HSE06": 1, "DD-r²SCAN": 2, "r²SCAN": 1}}], "agreement_of_the_methods": "Each of the defect's volumes and slopes has 3 methods. Of the 8 that aren't close to zero, they agree on every sign, and their range is a median 6% of the largest size.", "series_in_HSE06": {"hydrostatic_pressure": {"volume_change_%": [-1.5, 0.0, 1.5], "pressure_GPa": [3.6, 0.0, -3.38], "band_gap_eV": [3.154, 3.146, 3.137], "charge_0": {"change_in_formation_energy_meV": [96, 0, -95], "mean_distance_from_Ga_to_its_4_nearest_C_Å": [1.993, 2.005, 2.016]}, "charge_-1": {"change_in_formation_energy_meV": [100, 0, -99], "mean_distance_from_Ga_to_its_4_nearest_C_Å": [1.986, 1.997, 2.007]}, "(0/-1)_above_the_valence_band_eV": [0.311, 0.308, 0.304]}, "biaxial_strain_on_(0 0 1)": {"strain_%": [-2.0, -1.0, 0.0, 1.0, 2.0], "stress_GPa": [-13.71, -6.58, 0.0, 6.06, 11.62], "volume_change_per_unit_strain": 1.8, "band_gap_eV": [2.986, 3.073, 3.146, 3.145, 3.042], "rise_of_the_valence_top_beyond_its_mean_slope_meV": [14, 3, 0, 62, 158], "charge_0": {"change_in_formation_energy_meV": [152, 80, 0, -90, -191], "mean_distance_from_Ga_to_its_4_nearest_C_Å": [1.977, 1.99, 2.005, 2.02, 2.035]}, "charge_-1": {"change_in_formation_energy_meV": [162, 84, 0, -149, -331], "mean_distance_from_Ga_to_its_4_nearest_C_Å": [1.972, 1.984, 1.997, 2.01, 2.023]}, "(0/-1)_above_the_valence_band_eV": [0.318, 0.312, 0.308, 0.248, 0.168]}, "uniaxial_stress_along_[1 0 0]_unless_another_is_named": {"strain_%": [-1.0, 0.0, 1.0], "stress_GPa": [-5.12, 0.0, 4.87], "volume_change_per_unit_strain": 0.71, "band_gap_eV": [3.04, 3.146, 3.068], "rise_of_the_valence_top_beyond_its_mean_slope_meV": [55, 0, 50], "charge_0": {"direction": ["[1 1 0]", null, "[1 0 0]"], "change_in_formation_energy_meV": [-16, 0, -77], "mean_distance_from_Ga_to_its_4_nearest_C_Å": [1.996, 2.005, 2.009]}, "charge_-1": {"change_in_formation_energy_meV": [-21, 0, -85], "mean_distance_from_Ga_to_its_4_nearest_C_Å": [1.992, 1.997, 2.002]}, "(0/-1)_above_the_valence_band_eV": [0.303, 0.308, 0.3]}}, "run_times": ["HSE06 relaxation and search for lower states of the perfect supercell, in the DFT code (400 atoms): 36 s on one H200.", "HSE06 relaxation and search for lower states, in the DFT code, 2 runs (400 atoms): 39 to 41 s each on one H200.", "HSE06 relaxations and searches for lower states under strain of the perfect supercell, in the DFT code, 3 runs (400 atoms): 63 to 113 s each on one H200.", "HSE06 relaxations and searches for lower states under strain of the perfect supercell, in the DFT code (400 atoms): 61 s on one H100.", "HSE06 relaxations and searches for lower states under strain, in the DFT code (400 atoms): 228 s on one H100.", "HSE06 relaxations and searches for lower states under strain, in the DFT code (400 atoms): 203 s on one H200.", "DD-r²SCAN relaxation and search for lower states of the perfect supercell, in the DFT code (400 atoms): 45 s on one H100.", "DD-r²SCAN relaxation and search for lower states, in the DFT code, 2 runs (400 atoms): 43 to 50 s each on one H200.", "r²SCAN relaxation and search for lower states of the perfect supercell, in the DFT code (400 atoms): 122 s on 16 vCPUs (AMD EPYC).", "r²SCAN relaxation and search for lower states, in the DFT code, 2 runs (400 atoms): 130 to 270 s each on 16 vCPUs (AMD EPYC)."]}